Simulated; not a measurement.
{"capacitor": "A film of wurtzite AlN (0001), 8 cation planes thick, at the polar bulk's lattice, between NiAl(110) electrodes, polarised upwards, with one N moved from the film's outermost layer into the electrode at the bottom face", "model": "It's a periodic stack at 0 K, which starts as one domain with abrupt, coherent interfaces, though the search may move their outermost anions. One slab of the electrode joins the film's top to the next image's bottom, which shorts the capacitor. The cell's area is 41.6 Å², each plane has 5 of the film's cations, and the electrodes are strained onto it. Unless a change is named, the film starts stoichiometric, in whole bilayers. Polarisation is counted from the flat, layered form's, so it points to the metal-polar face.", "method": "Plane-wave PAW DFT in VASP 6.6.1 at 520 eV, with 4 irreducible k-points, Gaussian smearing of 0.15 eV and no spin. For each face the learned potential PET-MAD proposed structures, from a basin-hopping search of the registry and the outermost atoms' places, at one orientation of the electrode. Where it found several low ones, they were ranked by three DFT steps each, in a film of 6 cation planes whose middle was held as in the bulk. The whole stack's atoms and its third cell vector were then relaxed in r²SCAN+rVV10, with PET-MAD proposing the steps. Every other method is a single point on that structure. In that relaxed stack PET-MAD tried 5 anions to take and 24 places for the atom. After three DFT steps its best starts had 0.00 eV and -0.35 eV (where the defect left its sort of site) over the one that was relaxed in r²SCAN+rVV10, as a neutral cell. The defect repeats every 42 Å² (2.4×10¹⁴ cm⁻²), with its nearest image 5.4 Å away. A defect can trade electrons with the electrodes, and a charged one is then a sheet of charge, which can cost more than a dilute one would. No atom enters or leaves the cell. Where atoms took each other's sites, the defect is given where it ended. The emptied site is carried with the cation planes beside it. The bands' shifts are those of the electrostatic potential at the cations. A barrier is the distance from the Fermi level to the film's band edge, extrapolated to its outermost cations along the straight line of the electrostatic potential at its middle's atoms, whose slope is the field. In a polar (001) fluorite that line is fitted with a tail from each face, which falls to 31% a plane, so its field is the one that the middle would have without the faces' distortions. r²SCAN+rVV10's edges are those of a crystal that repeats the film's middle, on a Γ-centred mesh and without spin–orbit coupling. A layer's offset is null where it lacks a fifth or more of the bulk's anions.", "known_errors": "These energies have no measured values to be checked against. Faces of nearly the same energy can have very different barriers, and the search can miss a lower one. Between HfO₂, Hf₀.₅Zr₀.₅O₂ and ZrO₂ on one electrode, beyond the usual shift between those films, 30% of the barriers differed by over 0.25 eV (14% of their mean), and the worst by 2.5 eV, which can reverse the change on switching. So such a difference may come from the face that was found, and not from the film or electrode.", "numerical_checks": "The relaxation took 4 DFT points, and left a largest force of 0.030 eV/Å. A single point with spin ended with no moment over 0.05 µB.", "doubts": ["The electrode is strained by up to 6.0%."], "the_film's_bulk": {"lattice": "stress-free", "atoms_in_its_cell": 4, "that_cell's_r²SCAN+rVV10_edges_A": [3.101, 3.101, 4.968], "angles_deg": [90.0, 90.0, 120.0], "gaps_eV": {"r²SCAN+rVV10": 4.93, "PBEsol": 4.22, "LDA": 4.32, "RPBE": 4.34, "TASK": 6.01, "HSE06": 5.67}, "the_polar_phase's_r²SCAN+rVV10_polarisation_across_the_film_uC_per_cm2": 135.2, "its_PBEsol_optical_permittivity": 4.7}, "the_electrodes": {"crystal": "CsCl-type NiAl", "face": "NiAl(110)", "r²SCAN+rVV10_bulk_a_b_c_A": [2.857, 2.857, 2.857], "principal_strains_to_fit_the_film_percent": [-4.1, -6.0], "atomic_planes": 5, "atoms_in_its_first_plane": {"Al": 4, "Ni": 4}}, "energy_to_make_it_eV": {"r²SCAN+rVV10": 4.0, "PBEsol": 3.5, "LDA": 3.77, "RPBE": 3.01, "the_methods_agree_in_sign": "yes", "PBEsol_on_a_finer_k-mesh": 3.47}, "without_the_defect": {"outcome": "It stays polar, with 101% of the bulk's polarisation across its middle.", "r²SCAN+rVV10_barriers_at_the_bottom_and_top_eV": {"for_electrons": [2.31, 2.78], "for_holes": [2.64, 2.16]}, "r²SCAN+rVV10_upward_field_MV_per_cm": 2.7}, "r²SCAN+rVV10_surroundings": {"the_emptied_site": {"height_above_the_bottom_cation_plane_A": -0.58, "its_nearest_atoms_before_A": "Al 1.86; Al 1.87; Al 1.90; Ni 2.20; Al 2.75; Al 2.79; Ni 2.88", "and_after_A": "Al 1.80; Al 1.82; Al 1.85; Al 2.77; Al 2.87; Ni 2.88; N 2.94; N 2.94"}, "the_moved_or_added_atom": {"height_above_the_bottom_cation_plane_A": -3.46, "its_nearest_atoms_A": "Ni 1.86; Ni 1.87; Al 1.88; Ni 2.06; Al 2.07; Ni 2.20; Al 2.88; Al 2.94", "Bader_charge_e": -1.62, "depth_past_the_electrode's_first_plane_of_metal_A": 0.56}, "electrons_that_the_electrode's_own_atoms_gain_at_the_bottom_and_top_by_Bader": [-1.35, 0.06], "cation_planes_from_the_bottom": {"height_A": [0.0, 2.48, 4.97, 7.46, 9.94, 12.43, 14.91, 17.43], "cations'_offset_above_their_layer's_anions_A": [null, 0.58, 0.59, 0.59, 0.59, 0.59, 0.59, 0.63], "that_offset_in_the_bulk_A": [0.59, 0.59, 0.59, 0.59, 0.59, 0.59, 0.59, 0.59], "states_at_the_Fermi_level_per_eV_and_cation": [0.0074, 0.0007, 7.3e-05, 1e-05, 5.1e-05, 0.00029, 0.003, 0.022], "cations'_mean_Bader_charge_e": [2.07, 2.4, 2.4, 2.4, 2.4, 2.4, 2.39, 2.28], "that_offset_without_the_defect_A": [0.58, 0.59, 0.59, 0.59, 0.59, 0.59, 0.6, 0.63], "the_defect's_shift_of_the_bands_against_the_Fermi_level_eV": [-0.12, 0.17, 0.17, 0.14, 0.1, 0.07, 0.04, 0.02]}}, "r²SCAN+rVV10_structure": {"formula": "N40Al60Ni20", "cell_A": [[0.0, 5.371, 0.0], [-7.752, 2.685, 0.0], [1.389, 1.211, 31.435]], "only_these_atoms_are_printed": "those within 4.5 Å of the defect", "the_emptied_site_x_y_z_A": [-1.61, 0.98, -0.58], "atoms_x_y_z_A": "Ni -5.34 5.18 -7.40; Ni -5.30 2.47 -7.40; Al -7.29 6.52 -7.16; Al -1.42 1.12 -5.44; Al -5.34 3.83 -5.39; Al -5.36 6.52 -5.29; Al -1.46 3.84 -5.25; Ni -3.40 2.46 -5.14; Ni -3.40 5.19 -5.05; Ni -7.29 5.14 -4.86; Ni -7.27 7.88 -4.72; N -6.34 6.55 -3.46; Ni -5.28 5.02 -3.34; Ni -1.63 2.29 -3.34; Ni -5.22 2.66 -3.33; Ni -1.63 5.36 -3.28; Al -7.26 3.81 -2.53; Al -3.24 3.82 -2.49; Al -3.65 6.50 -2.45; Al -0.16 3.80 -2.43; N -6.42 3.71 -0.68; N -4.55 6.38 -0.63; N -0.04 3.70 -0.55; N -3.16 3.71 -0.54; Al -4.76 2.82 -0.09; Al -6.19 5.50 -0.08; Al -1.61 2.74 0.00; Al -0.16 0.13 0.07; Al -3.06 5.49 0.09; N -4.73 2.80 1.84; N -6.24 5.48 1.84; N -1.61 2.80 1.91; N -0.05 0.11 1.94; N -3.16 5.48 1.96; Al -4.72 6.39 2.47; Al -6.25 3.70 2.48; Al -3.17 3.68 2.48; Al -0.04 3.68 2.48; Al -1.60 1.01 2.51"}, "notes_on_the_results": {"doubts": ["In this stack, the bottom electrode's plane 1, counted from the film, rearranged, with atoms 0.5 Å (rms) from its crystal's sites.", "At one face or both, the electrode's atoms moved by a median of up to 0.5 Å against the film, so the energy includes its sliding or rearranging."]}, "run_times": ["r²SCAN+rVV10 relaxation of the film's bulk crystal in VASP (4 atoms): 126 s on 32 vCPUs (AMD EPYC).", "r²SCAN+rVV10, PBEsol, LDA, RPBE, TASK band edges of the film's bulk crystal in VASP (4 atoms): 22 s on 32 vCPUs (AMD EPYC).", "HSE06 band edges of the film's bulk crystal in VASP (4 atoms): 49 s on 32 vCPUs (AMD EPYC).", "r²SCAN+rVV10 Berry phases and PBEsol optical permittivity of the film's bulk crystal in VASP (4 atoms): 206 s on 32 vCPUs (Intel Xeon).", "r²SCAN+rVV10 relaxation of an electrode's bulk crystal in VASP (2 atoms): 205 s on 16 vCPUs (AMD EPYC).", "search for an interface's structure with the learned potential PET-MAD, 2 runs (80 atoms): 226 to 299 s each on 32 vCPUs (AMD EPYC, Intel Xeon).", "first relaxation of a capacitor with the learned potential PET-MAD, 5 runs (100 to 120 atoms): 14 to 30 s each on 8 vCPUs (AMD EPYC, Intel Xeon).", "r²SCAN+rVV10 relaxation of a capacitor in VASP, with steps from PET-MAD, 7 runs (100 to 120 atoms): 706 to 1,676 s each on 32 vCPUs (AMD EPYC, Intel Xeon).", "search for a defect's site with the learned potential PET-MAD, 2 runs (120 atoms): 183 to 187 s each on 32 vCPUs (Intel Xeon).", "r²SCAN+rVV10 single point of a capacitor in VASP, with Bader charges by critic2, 2 runs (120 atoms): 478 to 629 s each on 32 vCPUs (AMD EPYC).", "PBEsol, LDA, RPBE single points of a capacitor in VASP, 2 runs (120 atoms): 450 to 487 s each on 32 vCPUs (AMD EPYC).", "PBEsol single point of a capacitor in VASP, 2 runs (120 atoms): 384 to 610 s each on 32 vCPUs (AMD EPYC).", "r²SCAN+rVV10 single point of a capacitor with spin in VASP, 2 runs (120 atoms): 1,048 to 1,235 s each on 32 vCPUs (AMD EPYC).", "single points of a capacitor in VASP, with no result: 623 s on 32 vCPUs (AMD EPYC).", "r²SCAN+rVV10 band edges and Berry phase of a crystal that repeats the film's middle in VASP (4 atoms): 54 s on 32 vCPUs (AMD EPYC)."]}